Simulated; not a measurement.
{"material": "Pbam Bi₂Al₄O₉(001) on I4₁/amd BaCu₂O₂(001)", "family": "junctions of semiconductors and insulators", "design": {"substrate": "BaCu2O2", "film": "Bi2Al4O9", "fit": 1}, "method": "One abrupt interface between two stoichiometric slabs in vacuum, at 0 K, with the film strained to the substrate. Indices are on the axes of each space group's standard setting. Each crystal was relaxed beforehand in r²SCAN+rVV10 in VASP. The learned potential PET-MAD ranked its faces and endings, and with D3 chose the arrangement, and but for magnetic metals and some other magnets set the film's thinning and inner displacements and each slab's far face, which DFT holds as they are. r²SCAN+rVV10 in our DFT code (PAW, 480 eV, dipole correction) relaxed up to 6 Å on each side of the interface, and the same atoms of each slab alone, for up to three pairs of endings. The values are those of the pair with the highest work of separation less the cost of its two cuts, which is the potential's less what the bare slabs gain in DFT. Band edges are those of the unstrained bulk crystals in HSE06, plus any spin–orbit shift from r²SCAN in VASP, lined up by the atoms' potentials in each slab's middle, and followed to the interface along any field there.", "check_against_measurements": {"summary": "The valence offsets were compared with published measurements on 103 pairs, whatever face was measured, and the conduction offsets on 40, many of them derived from measured gaps. They were 0.91 and 0.93 eV off (root mean square). Half of the valence offsets were within 0.38 eV, but 19 missed by over 1 eV, and the worst by 3.9 eV. Sorted afterwards, those with a face that is said to be made neutral by a partly filled plane, or with a warning of a field, did no better than predicting no change, and those with a gap of over 6 eV were about 1.2 eV off. The work and the dipole are unchecked. About a fifth of the library was added after this comparison: most of its magnets, ordered alloys and semimetals, every crystal of over 24 atoms, and those with Pr, Nd or a noble gas.", "properties": {"valence offset": {"bar": "missed, with a mean error in a change of 0.92 eV, against a bar of 0.35 and 1.76 for predicting no change", "least_change_taken_as_resolved": "0.95 eV"}, "conduction offset": {"bar": "missed, with a mean error in a change of 0.70 eV, against a bar of 0.35 and 1.42 for predicting no change", "least_change_taken_as_resolved": "0.95 eV"}}}, "known_limit": "Our DFT code often warns that a k-mesh, which is shifted off Γ, lacks the crystal's symmetry. For 107 bulk crystals with that warning, the HSE06 gaps were within 0.1 eV of VASP's. Its effect on the slabs is untested.", "warnings": ["Only those faces of Bi₂Al₄O₉ that have small cells were tried, so it may have one of lower energy.", "Nothing tests how far the two crystals would react in time, or whether this interface could be grown. Other faces, endings or oxygen contents can give very different values."], "caution": "Some of these results are doubtful; see the notes after them.", "substrate": {"formula": "BaCu2O2", "space_group": "I4_1/amd", "lattice_lengths_A": [5.693, 5.693, 10.027], "face": "(001)", "cells_in_the_ending": 1, "outer_planes_before_relaxing": "Cu, BaO₂ at 1.3 Å, Cu₂ at 2.5 Å (the cut goes through a plane of Cu₂, and leaves it partly filled, with Cu)", "on_the_relaxed_bare_face": "each element's outermost atom lies at a depth of 0.0 Å for Ba, 0.0 Å for O and 0.0 Å for Cu", "hse06_gap_eV": 2.58, "r2scan_rvv10_gap_without_spin_orbit_coupling_eV": 1.58, "spin_orbit_coupling_included": true, "bare_ionisation_energy_eV": 4.2, "bare_electron_affinity_eV": 1.62}, "film": {"formula": "Bi2Al4O9", "space_group": "Pbam", "lattice_lengths_A": [7.695, 8.102, 5.677], "face": "(001)", "cells_in_the_ending": 1, "outer_planes_before_relaxing": "Bi₂O₂, Al₂O₄ at 1.4 Å, Al₄O₆ at 2.8 Å (the cut goes through a plane of Bi₄O₄, and leaves it partly filled, with Bi₂O₂)", "on_the_relaxed_bare_face": "each element's outermost atom lies at a depth of 0.0 Å for O, 0.2 Å for Bi and 1.5 Å for Al", "note": "The lattice lengths are the unstrained crystal's, and the bare levels the strained film's.", "hse06_gap_eV": 3.86, "r2scan_rvv10_gap_without_spin_orbit_coupling_eV": 3.17, "spin_orbit_coupling_included": true, "bare_ionisation_energy_eV": 6.25, "bare_electron_affinity_eV": 2.39}, "fit": "1 cell of Bi₂Al₄O₉(001) on 2 of BaCu₂O₂(001), with [010] along [110], in 64.8 Å² and 200 atoms; the film is strained by +4.6% and −0.6% in the plane and −0.7% along its normal", "values": {"valence_offset_eV": -2.46, "conduction_offset_eV": -1.18, "work_of_separation_J_per_m2": 1.33, "shortest_distance_across_A": 1.9, "interface_dipole_eV": -0.41, "alignment": "staggered (type II), with the lower conduction edge in Bi₂Al₄O₉ and the higher valence edge in BaCu₂O₂"}, "standard_errors": {}, "definitions": {"valence_offset_eV": "The film's valence edge less the substrate's.", "conduction_offset_eV": "The film's conduction edge less the substrate's.", "work_of_separation_J_per_m2": "The energy to part the interface into two relaxed slabs, with the film still strained.", "shortest_distance_across_A": "The shortest distance between an atom of the substrate and one of the film.", "interface_dipole_eV": "How far joining raises the film's levels against the substrate's, from where a common vacuum level puts them."}, "search": ["the learned potential PET-MAD, with D3's dispersion, relaxed 32 placings, and has a work of separation of 1.42 J/m² for this one", "BaCu₂O₂ ends, before relaxing and in one cell of its face, in Cu, BaO₂ at 1.3 Å, Cu₂ at 2.5 Å (the cut goes through a plane of Cu₂, and leaves it partly filled, with Cu)", "Bi₂Al₄O₉ ends, before relaxing and in one cell of its face, in Bi₂O₂, Al₂O₄ at 1.4 Å, Al₄O₆ at 2.8 Å (the cut goes through a plane of Bi₄O₄, and leaves it partly filled, with Bi₂O₂)"], "other_endings": [], "bonding": "shortest distance across 1.90 Å (O–Cu, the film's atom first); contacts within 1.17 times their covalent radii and 0.7 Å of both atoms' shortest: O–Cu 3.1 per nm² at 1.90–1.95 Å, Bi–O 3.1 per nm² at 2.04–2.12 Å, O–Ba 6.2 per nm² at 2.61–2.97 Å", "structure": {"cell_A": [[5.693, 5.693, 0.0], [-5.693, 5.693, 0.0], [0.0, 0.0, 56.0]], "symbols": "Cu O Ba O Cu Cu O Ba O Cu Cu O Ba O Cu Cu O Ba O Cu Cu O Ba O Cu Cu O Ba O Cu Cu O Ba O Cu Cu O Ba O Cu Cu O Ba O Cu Cu O Ba O Cu Cu O Ba O Cu Cu O Ba O Cu Cu O Ba O Cu Cu O Ba O Cu Cu O Ba O Cu Cu O Ba O Cu Bi Bi O O O O O O Al Al Al Al Al Al O O O O O O Al Al O O O O Bi Bi Bi Bi O O O O O O O O Al Al Al Al Al Al O O O O O O Al Al O O O O Bi Bi Bi Bi O O O O O O O O Al Al Al Al Al Al O O O O O O Al Al O O O O Bi Bi Bi Bi O O O O O O O O Al Al Al Al Al Al O O O O O O Al Al O O O O Bi Bi O O", "substrate_atoms": 80, "positions_from_the_learned_potential_A": [[-0.01, 1.82, 7.14], [5.66, 5.71, 7.11], [-2.85, 5.62, 7.08], [2.84, 2.89, 7.49], [-1.5, 8.59, 8.69], [1.48, 2.89, 8.69], [-0.01, 2.95, 9.76], [-0.01, 0.01, 9.72], [2.84, 5.7, 9.8], [2.84, 4.25, 10.94], [-2.85, 7.14, 10.95], [2.85, 2.85, 12.15], [0.0, 2.85, 12.26], [5.69, 5.69, 12.36], [-4.27, 5.69, 13.51], [-1.42, 5.69, 13.51], [-2.85, 5.69, 14.66], [2.85, 2.85, 14.76], [-0.0, 8.54, 14.87], [0.0, 1.42, 16.02], [-0.0, 4.27, 16.02], [0.0, 0.0, 17.17], [-2.85, 5.69, 17.27], [2.85, 2.85, 17.38], [-1.42, 8.54, 18.53], [1.42, 2.85, 18.53], [0.0, 2.85, 19.67], [0.0, 0.0, 19.78], [2.85, 5.69, 19.88], [2.85, 4.25, 20.98], [-2.85, 7.12, 21.01], [2.85, 2.85, 22.12], [0.13, 2.87, 22.47], [-0.02, 0.08, 22.3], [-4.18, 5.52, 23.28], [-1.53, 5.55, 23.3], [-2.86, 5.1, 24.52], [2.62, 3.84, 26.0], [-0.79, 8.63, 24.86], [-0.18, 4.83, 25.26], [-0.01, 7.51, 7.14], [-0.04, 5.71, 7.11], [2.85, 5.62, 7.08], [-2.85, 2.89, 7.49], [-1.5, 2.9, 8.69], [1.48, 8.59, 8.69], [-0.01, 8.65, 9.76], [-0.01, 5.7, 9.72], [-2.85, 5.7, 9.8], [-2.85, 4.25, 10.94], [2.85, 7.14, 10.95], [-2.85, 2.85, 12.15], [0.0, 8.54, 12.26], [-0.0, 5.69, 12.36], [1.42, 5.69, 13.51], [4.27, 5.69, 13.51], [2.85, 5.69, 14.66], [2.85, 8.54, 14.76], [-0.0, 2.85, 14.87], [0.0, 7.12, 16.02], [-0.0, 9.96, 16.02], [0.0, 5.69, 17.17], [2.85, 5.69, 17.27], [2.85, 8.54, 17.38], [-1.42, 2.85, 18.53], [1.42, 8.54, 18.53], [0.0, 8.54, 19.67], [0.0, 5.69, 19.78], [-2.85, 5.69, 19.88], [-2.82, 4.26, 21.04], [2.88, 7.13, 21.03], [-2.79, 2.84, 22.15], [-0.1, 8.52, 22.36], [0.01, 5.8, 22.35], [1.46, 5.89, 23.47], [4.13, 5.89, 23.3], [2.88, 6.05, 24.62], [-1.62, 2.15, 26.22], [0.37, 3.11, 25.02], [-0.19, 10.6, 24.88], [2.85, 4.03, 48.75], [-1.33, 2.5, 48.74], [4.29, 5.49, 48.92], [0.14, 3.95, 48.92], [0.04, 1.37, 47.51], [-1.17, 9.03, 47.55], [1.71, 5.39, 47.51], [-2.02, 4.18, 47.55], [5.2, 5.22, 47.39], [-0.14, 4.86, 47.39], [0.82, 2.1, 46.07], [-1.41, 7.88, 46.2], [-3.17, 3.95, 46.2], [2.44, 6.17, 46.07], [-3.14, 7.77, 45.99], [2.42, 7.9, 46.0], [4.06, 5.46, 45.99], [0.91, 10.46, 46.27], [-0.58, 6.26, 46.27], [0.11, 3.72, 45.99], [-0.32, 10.71, 44.76], [-0.33, 5.03, 44.75], [-0.73, 8.79, 44.79], [0.18, 1.2, 44.67], [-2.26, 4.62, 44.79], [1.55, 5.53, 44.67], [2.44, 4.12, 43.31], [-3.1, 5.92, 43.31], [0.57, 7.95, 43.31], [-1.23, 2.08, 43.3], [4.18, 5.41, 43.3], [0.84, 10.32, 43.3], [-0.71, 6.19, 43.31], [0.05, 3.85, 43.31], [0.15, 1.24, 41.9], [-0.8, 8.81, 41.9], [1.57, 5.48, 41.89], [-2.24, 4.57, 41.89], [-0.33, 10.72, 41.84], [-0.33, 5.02, 41.84], [0.77, 2.15, 40.49], [-1.42, 7.89, 40.49], [-3.15, 3.94, 40.49], [2.49, 6.11, 40.49], [-3.17, 7.87, 40.49], [2.52, 7.87, 40.49], [4.09, 5.32, 40.49], [0.93, 10.41, 40.49], [-0.62, 6.29, 40.49], [-0.04, 3.75, 40.49], [-0.33, 10.72, 39.14], [-0.33, 5.02, 39.14], [-0.8, 8.81, 39.08], [0.15, 1.24, 39.08], [-2.24, 4.57, 39.08], [1.58, 5.48, 39.09], [2.44, 4.12, 37.67], [-3.1, 5.92, 37.67], [0.57, 7.95, 37.67], [-1.23, 2.08, 37.67], [4.18, 5.41, 37.67], [0.84, 10.32, 37.67], [-0.71, 6.19, 37.67], [0.05, 3.85, 37.67], [0.15, 1.24, 36.26], [-0.8, 8.81, 36.26], [1.57, 5.48, 36.26], [-2.24, 4.57, 36.26], [-0.33, 10.72, 36.2], [-0.33, 5.02, 36.21], [0.77, 2.15, 34.85], [-1.42, 7.89, 34.85], [-3.15, 3.94, 34.85], [2.49, 6.11, 34.86], [-3.17, 7.87, 34.85], [2.52, 7.87, 34.86], [4.09, 5.32, 34.85], [0.93, 10.41, 34.85], [-0.62, 6.29, 34.85], [-0.04, 3.75, 34.85], [-0.33, 10.72, 33.5], [-0.33, 5.02, 33.5], [-0.8, 8.81, 33.44], [0.15, 1.24, 33.44], [-2.24, 4.57, 33.45], [1.58, 5.48, 33.45], [2.42, 4.11, 32.05], [-3.09, 5.9, 32.02], [0.55, 7.96, 32.04], [-1.23, 2.09, 32.05], [4.18, 5.41, 32.03], [0.84, 10.34, 32.05], [-0.7, 6.19, 32.04], [0.06, 3.84, 32.01], [0.1, 1.25, 30.57], [-0.83, 8.84, 30.63], [1.58, 5.45, 30.56], [-2.19, 4.51, 30.6], [-0.34, 10.72, 30.61], [-0.32, 5.01, 30.59], [0.72, 2.13, 29.13], [-1.47, 7.97, 29.22], [-3.06, 3.87, 29.19], [2.47, 6.06, 29.12], [-3.21, 7.91, 29.12], [2.62, 7.82, 29.09], [4.11, 5.29, 29.13], [1.02, 10.34, 29.33], [-0.69, 6.36, 29.28], [-0.06, 3.77, 29.1], [-0.13, 10.7, 28.03], [-0.29, 5.2, 27.97], [-0.83, 8.85, 27.77], [0.18, 1.13, 27.76], [-2.23, 4.51, 27.7], [1.51, 5.54, 27.72], [-3.18, 6.01, 26.44], [0.49, 7.93, 26.32], [0.82, 10.34, 26.52], [-0.78, 6.17, 26.47]], "relaxed_positions_A": [[-0.01, 1.82, 7.14], [5.66, 5.71, 7.11], [-2.85, 5.62, 7.08], [2.84, 2.89, 7.49], [-1.5, 8.59, 8.69], [1.48, 2.89, 8.69], [-0.01, 2.95, 9.76], [-0.01, 0.01, 9.72], [2.84, 5.7, 9.8], [2.84, 4.25, 10.94], [-2.85, 7.14, 10.95], [2.85, 2.85, 12.15], [0.0, 2.85, 12.26], [5.69, 5.69, 12.36], [-4.27, 5.69, 13.51], [-1.42, 5.69, 13.51], [-2.85, 5.69, 14.66], [2.85, 2.85, 14.76], [0.0, 8.54, 14.87], [0.0, 1.42, 16.02], [0.0, 4.27, 16.02], [0.0, 0.0, 17.17], [-2.85, 5.69, 17.27], [2.85, 2.85, 17.38], [-1.42, 8.54, 18.53], [1.42, 2.85, 18.53], [0.0, 2.85, 19.67], [0.0, 0.0, 19.78], [2.85, 5.69, 19.88], [2.85, 4.26, 21.01], [-2.85, 7.1, 21.05], [2.83, 2.85, 22.14], [0.12, 2.89, 22.4], [-0.01, 0.08, 22.34], [-4.16, 5.51, 23.28], [-1.53, 5.54, 23.31], [-2.85, 5.06, 24.52], [2.63, 3.83, 25.91], [-0.77, 8.65, 24.85], [-0.17, 4.84, 25.25], [-0.01, 7.51, 7.14], [-0.04, 5.71, 7.11], [2.85, 5.62, 7.08], [-2.85, 2.89, 7.49], [-1.5, 2.9, 8.69], [1.48, 8.59, 8.69], [-0.01, 8.65, 9.76], [-0.01, 5.7, 9.72], [-2.85, 5.7, 9.8], [-2.85, 4.25, 10.94], [2.85, 7.14, 10.95], [-2.85, 2.85, 12.15], [0.0, 8.54, 12.26], [0.0, 5.69, 12.36], [1.42, 5.69, 13.51], [4.27, 5.69, 13.51], [2.85, 5.69, 14.66], [2.85, 8.54, 14.76], [0.0, 2.85, 14.87], [0.0, 7.12, 16.02], [0.0, 9.96, 16.02], [0.0, 5.69, 17.17], [2.85, 5.69, 17.27], [2.85, 8.54, 17.38], [-1.42, 2.85, 18.53], [1.42, 8.54, 18.53], [0.0, 8.54, 19.67], [0.0, 5.69, 19.78], [-2.85, 5.69, 19.88], [-2.84, 4.28, 21.06], [2.87, 7.12, 21.04], [-2.82, 2.84, 22.16], [-0.1, 8.52, 22.31], [0.02, 5.8, 22.37], [1.45, 5.92, 23.49], [4.14, 5.91, 23.31], [2.87, 6.09, 24.62], [-1.6, 2.15, 26.15], [0.37, 3.11, 24.99], [-0.17, 10.6, 24.87], [2.84, 4.02, 48.74], [-1.34, 2.49, 48.73], [4.28, 5.48, 48.91], [0.13, 3.93, 48.91], [0.03, 1.36, 47.5], [-1.18, 9.02, 47.54], [1.7, 5.37, 47.5], [-2.03, 4.17, 47.54], [5.19, 5.2, 47.38], [-0.15, 4.85, 47.38], [0.81, 2.09, 46.06], [-1.42, 7.86, 46.19], [-3.18, 3.93, 46.19], [2.43, 6.16, 46.06], [-3.15, 7.76, 45.98], [2.41, 7.89, 45.99], [4.05, 5.45, 45.98], [0.9, 10.45, 46.26], [-0.59, 6.25, 46.26], [0.1, 3.71, 45.98], [-0.33, 10.7, 44.75], [-0.34, 5.02, 44.74], [-0.74, 8.78, 44.78], [0.18, 1.19, 44.66], [-2.27, 4.61, 44.78], [1.54, 5.52, 44.66], [2.43, 4.11, 43.3], [-3.11, 5.91, 43.3], [0.56, 7.94, 43.3], [-1.24, 2.07, 43.29], [4.17, 5.39, 43.29], [0.83, 10.31, 43.29], [-0.72, 6.18, 43.3], [0.04, 3.83, 43.3], [0.14, 1.23, 41.89], [-0.81, 8.8, 41.89], [1.57, 5.46, 41.88], [-2.25, 4.56, 41.88], [-0.34, 10.71, 41.83], [-0.34, 5.01, 41.83], [0.76, 2.14, 40.48], [-1.43, 7.88, 40.48], [-3.16, 3.92, 40.48], [2.48, 6.1, 40.48], [-3.18, 7.85, 40.48], [2.51, 7.86, 40.48], [4.08, 5.31, 40.48], [0.92, 10.4, 40.48], [-0.63, 6.28, 40.48], [-0.05, 3.74, 40.48], [-0.34, 10.71, 39.13], [-0.34, 5.01, 39.13], [-0.81, 8.8, 39.07], [0.14, 1.23, 39.07], [-2.25, 4.55, 39.07], [1.57, 5.46, 39.08], [2.43, 4.11, 37.66], [-3.11, 5.91, 37.66], [0.56, 7.94, 37.66], [-1.24, 2.07, 37.66], [4.17, 5.39, 37.66], [0.83, 10.31, 37.66], [-0.72, 6.18, 37.66], [0.04, 3.83, 37.66], [0.14, 1.23, 36.25], [-0.81, 8.8, 36.25], [1.57, 5.46, 36.25], [-2.25, 4.56, 36.25], [-0.34, 10.71, 36.19], [-0.34, 5.01, 36.2], [0.76, 2.14, 34.84], [-1.43, 7.88, 34.84], [-3.16, 3.92, 34.84], [2.48, 6.1, 34.85], [-3.18, 7.85, 34.84], [2.51, 7.86, 34.85], [4.08, 5.31, 34.84], [0.92, 10.4, 34.84], [-0.63, 6.28, 34.84], [-0.05, 3.74, 34.84], [-0.34, 10.71, 33.49], [-0.34, 5.01, 33.49], [-0.81, 8.8, 33.43], [0.14, 1.23, 33.43], [-2.25, 4.55, 33.44], [1.57, 5.46, 33.44], [2.41, 4.1, 32.01], [-3.09, 5.89, 31.99], [0.54, 7.94, 32.01], [-1.24, 2.07, 32.02], [4.17, 5.4, 32.02], [0.83, 10.32, 32.05], [-0.72, 6.18, 32.03], [0.05, 3.82, 32.01], [0.1, 1.23, 30.58], [-0.84, 8.82, 30.62], [1.57, 5.45, 30.57], [-2.2, 4.5, 30.6], [-0.34, 10.71, 30.6], [-0.33, 5.0, 30.57], [0.71, 2.12, 29.13], [-1.48, 7.95, 29.2], [-3.07, 3.86, 29.18], [2.47, 6.04, 29.11], [-3.22, 7.89, 29.19], [2.61, 7.8, 29.15], [4.11, 5.28, 29.15], [1.02, 10.33, 29.33], [-0.7, 6.34, 29.28], [-0.06, 3.76, 29.12], [-0.14, 10.69, 28.01], [-0.29, 5.19, 27.95], [-0.84, 8.84, 27.77], [0.17, 1.12, 27.77], [-2.23, 4.48, 27.7], [1.51, 5.52, 27.72], [-3.18, 5.98, 26.4], [0.49, 7.92, 26.29], [0.82, 10.32, 26.52], [-0.78, 6.17, 26.46]], "largest_force_eV_per_A": 0.021}, "notes_on_the_results": {"warnings": ["BaCu₂O₂'s bare levels, and so the dipole, are those of its partly filled plane, and may be far from a real surface's. So may the line-up, where the crystals hardly bond.", "Bi₂Al₄O₉'s bare levels, and so the dipole, are those of its partly filled plane, and may be far from a real surface's. So may the line-up, where the crystals hardly bond.", "The joined cell has rearranged, moving an atom of Ba in BaCu₂O₂ by 2.0 Å, and another search could end elsewhere.", "The crystals have begun to react or mix, and the values include that. These atoms have lost at least half of their shortest bonds to their own crystal, and are bonded to the other: 1 Ba of BaCu₂O₂ (from O to O).", "Alone, the slab of BaCu₂O₂ has rearranged, moving an atom of Cu by 1.2 Å, much as in the joined cell. Its bare levels are that slab's, and the work is measured against it."]}, "run_times": ["structure search with the learned potential PET-MAD and D3 (200 atoms): 634 s on 16 vCPUs (AMD EPYC).", "r²SCAN+rVV10 potentials and edges of a bulk crystal in our DFT code, 2 runs (10 to 30 atoms): 6 to 7 s each on 16 vCPUs (AMD EPYC).", "HSE06 band edges of a bulk crystal in our DFT code (10 atoms): 7 s on 16 vCPUs (AMD EPYC).", "HSE06 band edges of a bulk crystal in our DFT code (30 atoms): 16 s on 60 vCPUs (AMD EPYC).", "r²SCAN+rVV10 relaxation of a slab in our DFT code, 3 runs (80 to 200 atoms): 69 to 599 s each on 16 vCPUs (Intel Xeon).", "r²SCAN+rVV10 single point of a slab in our DFT code, 3 runs (80 to 200 atoms): 108 to 596 s each on 16 vCPUs (Intel Xeon)."]}